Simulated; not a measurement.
{"material": "Pm-3m RbCaF₃(110) on F-43m BP(110)", "family": "junctions of semiconductors and insulators", "design": {"substrate": "BP", "film": "RbCaF3", "fit": 1}, "method": "One abrupt interface between two stoichiometric slabs in vacuum, at 0 K, with the film strained to the substrate. Indices are on the axes of each space group's standard setting. Each crystal was relaxed beforehand in r²SCAN+rVV10 in VASP. The learned potential PET-MAD ranked its faces and endings, and with D3 chose the arrangement, and but for magnetic metals and some other magnets set the film's thinning and inner displacements and each slab's far face, which DFT holds as they are. r²SCAN+rVV10 in our DFT code (PAW, 480 eV, dipole correction) relaxed up to 6 Å on each side of the interface, and the same atoms of each slab alone, for up to three pairs of endings. The values are those of the pair with the highest work of separation less the cost of its two cuts, which is the potential's less what the bare slabs gain in DFT. Band edges are those of the unstrained bulk crystals in HSE06, plus any spin–orbit shift from r²SCAN in VASP, lined up by the atoms' potentials in each slab's middle, and followed to the interface along any field there.", "check_against_measurements": {"summary": "The valence offsets were compared with published measurements on 103 pairs, whatever face was measured, and the conduction offsets on 40, many of them derived from measured gaps. They were 0.91 and 0.93 eV off (root mean square). Half of the valence offsets were within 0.38 eV, but 19 missed by over 1 eV, and the worst by 3.9 eV. Sorted afterwards, those with a face that is said to be made neutral by a partly filled plane, or with a warning of a field, did no better than predicting no change, and those with a gap of over 6 eV were about 1.2 eV off. The work and the dipole are unchecked. About a fifth of the library was added after this comparison: most of its magnets, ordered alloys and semimetals, every crystal of over 24 atoms, and those with Pr, Nd or a noble gas.", "properties": {"valence offset": {"bar": "missed, with a mean error in a change of 0.92 eV, against a bar of 0.35 and 1.76 for predicting no change", "least_change_taken_as_resolved": "0.95 eV"}, "conduction offset": {"bar": "missed, with a mean error in a change of 0.70 eV, against a bar of 0.35 and 1.42 for predicting no change", "least_change_taken_as_resolved": "0.95 eV"}}}, "known_limit": "Our DFT code often warns that a k-mesh, which is shifted off Γ, lacks the crystal's symmetry. For 107 bulk crystals with that warning, the HSE06 gaps were within 0.1 eV of VASP's. Its effect on the slabs is untested.", "warnings": ["Nothing tests how far the two crystals would react in time, or whether this interface could be grown. Other faces, endings or oxygen contents can give very different values."], "caution": "Some of these results are doubtful; see the notes after them.", "substrate": {"formula": "BP", "space_group": "F-43m", "lattice_lengths_A": [4.527, 4.527, 4.527], "face": "(110)", "cells_in_the_ending": 1, "outer_planes_before_relaxing": "BP, BP at 1.6 Å", "on_the_relaxed_bare_face": "each element's outermost atom lies at a depth of 0.0 Å for P and 0.5 Å for B", "hse06_gap_eV": 1.95, "r2scan_rvv10_gap_without_spin_orbit_coupling_eV": 1.38, "spin_orbit_coupling_included": false, "bare_ionisation_energy_eV": 6.09, "bare_electron_affinity_eV": 4.14}, "film": {"formula": "RbCaF3", "space_group": "Pm-3m", "lattice_lengths_A": [4.438, 4.438, 4.438], "face": "(110)", "cells_in_the_ending": 1, "outer_planes_before_relaxing": "F, RbCaF at 1.6 Å (the cut goes through a plane of F₂, and leaves it partly filled, with F)", "on_the_relaxed_bare_face": "each element's outermost atom lies at a depth of 0.0 Å for F, 1.0 Å for Rb and 1.0 Å for Ca", "note": "The lattice lengths are the unstrained crystal's, and the bare levels the strained film's.", "hse06_gap_eV": 8.72, "r2scan_rvv10_gap_without_spin_orbit_coupling_eV": 7.38, "spin_orbit_coupling_included": true, "bare_ionisation_energy_eV": 9.41, "bare_electron_affinity_eV": 0.7}, "fit": "1 cell of RbCaF₃(110) on 2 of BP(110), with [001] along [001], in 29.0 Å² and 86 atoms; the film is strained by +2.0% and +2.0% in the plane and −1.5% along its normal", "values": {"valence_offset_eV": -5.81, "conduction_offset_eV": 0.96, "work_of_separation_J_per_m2": 0.97, "shortest_distance_across_A": 1.48, "interface_dipole_eV": -2.48, "alignment": "straddling (type I), with the lower conduction edge in BP and the higher valence edge in BP"}, "standard_errors": {}, "definitions": {"valence_offset_eV": "The film's valence edge less the substrate's.", "conduction_offset_eV": "The film's conduction edge less the substrate's.", "work_of_separation_J_per_m2": "The energy to part the interface into two relaxed slabs, with the film still strained.", "shortest_distance_across_A": "The shortest distance between an atom of the substrate and one of the film.", "interface_dipole_eV": "How far joining raises the film's levels against the substrate's, from where a common vacuum level puts them."}, "search": ["the learned potential PET-MAD, with D3's dispersion, relaxed 32 placings, and has a work of separation of 1.10 J/m² for this one", "BP ends, before relaxing and in one cell of its face, in BP, BP at 1.6 Å", "RbCaF₃ ends, before relaxing and in one cell of its face, in F, RbCaF at 1.6 Å (the cut goes through a plane of F₂, and leaves it partly filled, with F)"], "other_endings": [], "bonding": "shortest distance across 1.48 Å (F–B, the film's atom first); contacts within 1.17 times their covalent radii and 0.7 Å of both atoms' shortest: F–B 3.5 per nm² at 1.48 Å, Ca–P 3.5 per nm² at 2.97 Å, Rb–P 3.5 per nm² at 3.22 Å", "structure": {"cell_A": [[0.0, 4.527, 0.0], [-6.402, 0.0, 0.0], [0.0, 0.0, 53.76]], "symbols": "B P B P B P B P B P B P B P B P B P B P B P B P B P B P B P B P B P B P B P B P B P B P B P B P B P B P B P B P F Rb Ca F F F Rb Ca F F F Rb Ca F F F Rb Ca F F F Rb Ca F F F Rb Ca F F", "substrate_atoms": 56, "positions_from_the_learned_potential_A": [[-1.6, 2.03, 7.27], [-3.2, 1.09, 6.8], [-3.2, 0.0, 8.52], [-1.6, 3.43, 8.54], [-1.6, 2.26, 10.16], [-3.2, 1.13, 10.14], [-3.2, 0.0, 11.75], [-1.6, 3.4, 11.75], [-1.6, 2.26, 13.35], [-3.2, 1.13, 13.35], [-3.2, 0.0, 14.95], [-1.6, 3.4, 14.95], [-1.6, 2.26, 16.55], [-3.2, 1.13, 16.55], [-3.2, 0.0, 18.15], [-1.6, 3.4, 18.15], [-1.6, 2.26, 19.75], [-3.2, 1.13, 19.75], [-3.2, 0.0, 21.35], [-1.6, 3.4, 21.35], [-1.6, 2.26, 22.95], [-3.2, 1.13, 22.95], [-3.2, 4.53, 24.55], [-1.6, 3.39, 24.55], [-1.61, 2.26, 26.16], [-3.2, 1.14, 26.15], [-3.2, 4.52, 27.73], [-1.59, 3.36, 27.81], [-4.8, 2.03, 7.27], [-6.4, 1.09, 6.8], [-6.4, 0.0, 8.52], [-4.8, 3.43, 8.54], [-4.8, 2.26, 10.16], [-6.4, 1.13, 10.14], [0.0, 0.0, 11.75], [-4.8, 3.4, 11.75], [-4.8, 2.26, 13.35], [0.0, 1.13, 13.35], [0.0, 0.0, 14.95], [-4.8, 3.4, 14.95], [-4.8, 2.26, 16.55], [0.0, 1.13, 16.55], [0.0, 0.0, 18.15], [-4.8, 3.4, 18.15], [-4.8, 2.26, 19.75], [0.0, 1.13, 19.75], [0.0, 0.0, 21.35], [-4.8, 3.4, 21.35], [-4.8, 2.26, 22.95], [-0.0, 1.13, 22.95], [-6.4, 4.52, 24.54], [-4.8, 3.39, 24.55], [-4.79, 2.27, 26.15], [-6.4, 1.16, 26.14], [-0.0, 4.29, 27.43], [-4.81, 3.35, 27.83], [-5.88, 2.0, 46.96], [-4.74, 4.26, 45.88], [-1.36, 2.0, 45.91], [-1.66, 4.26, 45.97], [-3.24, 2.0, 44.64], [-0.13, 2.0, 44.12], [-1.48, 4.27, 42.8], [-4.66, 2.0, 42.89], [-4.61, 4.26, 42.87], [-6.25, 2.0, 41.32], [-3.04, 2.0, 41.32], [-4.64, 4.26, 39.77], [-1.44, 2.0, 39.77], [-1.44, 4.26, 39.77], [-3.04, 2.0, 38.23], [-6.25, 2.0, 38.23], [-1.44, 4.26, 36.68], [-4.64, 2.0, 36.68], [-4.64, 4.26, 36.68], [-6.25, 2.0, 35.14], [-3.04, 2.0, 35.14], [-4.64, 4.26, 33.73], [-1.44, 2.0, 33.62], [-1.45, 4.26, 33.67], [-2.99, 2.02, 31.96], [-6.38, 1.99, 31.89], [-1.43, 4.27, 30.89], [-4.64, 1.97, 30.48], [-4.8, 4.24, 30.91], [-3.2, 0.82, 28.95]], "relaxed_positions_A": [[-1.6, 2.03, 7.27], [-3.2, 1.09, 6.8], [-3.2, 0.0, 8.52], [-1.6, 3.43, 8.54], [-1.6, 2.26, 10.16], [-3.2, 1.13, 10.14], [-3.2, 0.0, 11.75], [-1.6, 3.4, 11.75], [-1.6, 2.26, 13.35], [-3.2, 1.13, 13.35], [-3.2, 0.0, 14.95], [-1.6, 3.4, 14.95], [-1.6, 2.26, 16.55], [-3.2, 1.13, 16.55], [-3.2, 0.0, 18.15], [-1.6, 3.4, 18.15], [-1.6, 2.26, 19.75], [-3.2, 1.13, 19.75], [-3.2, 0.0, 21.35], [-1.6, 3.4, 21.35], [-1.61, 2.26, 22.95], [-3.2, 1.13, 22.96], [-3.21, 4.52, 24.56], [-1.61, 3.39, 24.56], [-1.61, 2.25, 26.16], [-3.21, 1.12, 26.17], [-3.21, 4.5, 27.75], [-1.61, 3.31, 27.85], [-4.8, 2.03, 7.27], [-6.4, 1.09, 6.8], [-6.4, 0.0, 8.52], [-4.8, 3.43, 8.54], [-4.8, 2.26, 10.16], [-6.4, 1.13, 10.14], [0.0, 0.0, 11.75], [-4.8, 3.4, 11.75], [-4.8, 2.26, 13.35], [0.0, 1.13, 13.35], [0.0, 0.0, 14.95], [-4.8, 3.4, 14.95], [-4.8, 2.26, 16.55], [0.0, 1.13, 16.55], [0.0, 0.0, 18.15], [-4.8, 3.4, 18.15], [-4.8, 2.26, 19.75], [0.0, 1.13, 19.75], [0.0, 0.0, 21.35], [-4.8, 3.4, 21.35], [-4.8, 2.26, 22.95], [-0.0, 1.13, 22.95], [-6.41, 4.51, 24.54], [-4.8, 3.39, 24.56], [-4.8, 2.25, 26.16], [-6.41, 1.15, 26.15], [-0.02, 4.27, 27.42], [-4.82, 3.34, 27.85], [-5.85, 2.04, 46.98], [-4.7, 4.3, 45.91], [-1.32, 2.04, 45.93], [-1.63, 4.3, 45.99], [-3.21, 2.04, 44.67], [-0.1, 2.04, 44.15], [-1.45, 4.31, 42.82], [-4.63, 2.04, 42.91], [-4.58, 4.3, 42.89], [-6.21, 2.04, 41.34], [-3.01, 2.04, 41.34], [-4.61, 4.3, 39.79], [-1.41, 2.04, 39.79], [-1.41, 4.3, 39.79], [-3.01, 2.04, 38.25], [-6.21, 2.04, 38.25], [-1.41, 4.3, 36.7], [-4.61, 2.04, 36.7], [-4.61, 4.3, 36.7], [-6.21, 2.04, 35.16], [-3.01, 2.04, 35.16], [-4.61, 4.28, 33.68], [-1.41, 2.04, 33.63], [-1.42, 4.31, 33.73], [-2.95, 2.06, 32.0], [-6.27, 2.03, 32.0], [-1.32, 4.37, 30.88], [-4.58, 2.0, 30.49], [-4.79, 4.28, 30.97], [-3.2, 0.79, 28.99]], "largest_force_eV_per_A": 0.036}, "notes_on_the_results": {"warnings": ["RbCaF₃'s bare levels, and so the dipole, are those of its partly filled plane, and may be far from a real surface's. So may the line-up, where the crystals hardly bond.", "The joined cell has rearranged, moving an atom of F in RbCaF₃ by 1.3 Å, and another search could end elsewhere."]}, "run_times": ["structure search with the learned potential PET-MAD and D3 (86 atoms): 315 s on 16 vCPUs (AMD EPYC).", "r²SCAN+rVV10 potentials and edges of a bulk crystal in our DFT code, 2 runs (2 to 5 atoms): 3 to 6 s each on 16 vCPUs (AMD EPYC, Intel Xeon).", "HSE06 band edges of a bulk crystal in our DFT code, 2 runs (2 to 5 atoms): 7 s each on 16 vCPUs (Intel Xeon).", "r²SCAN+rVV10 relaxation of a slab in our DFT code, 3 runs (30 to 86 atoms): 39 to 310 s each on 16 vCPUs (Intel Xeon).", "r²SCAN+rVV10 single point of a slab in our DFT code, 3 runs (30 to 86 atoms): 15 to 99 s each on 16 vCPUs (AMD EPYC, Intel Xeon)."]}